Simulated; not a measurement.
{"series": "Reactions of Rh(EtCp)(CO) in the gas: oxidative addition", "what_changes": "the other molecule", "about": "These values are gathered from the members' own records, and the series may have further members that aren't given here. A pair of members is compared in the methods that have both. The methods disagree on it if two put it in opposite orders, each by more than any stated margin, and it's otherwise too close to tell if one is within that margin. Signs are counted likewise. A percentage is null where the mean size is within the margin. Agreement between methods doesn't show that they're right.", "quantities": [{"quantity": "the reaction's enthalpy at 298 K, in kJ/mol", "methods_and_checks": ["Single points in def2-TZVPD in PySCF, on ωB97X-D3(BJ) structures (or in a few cases ωB97X-V's) that the learned potential OrbMol-v2 proposed, with harmonic thermal terms. Each is one reaction of free molecules in the gas, which was listed by rule, and the pair may react faster in another way. Against measurements on small molecules, ωB97M-V missed three of our five marks. Its reaction enthalpies are off by 7 kJ/mol on average (8%) in 27 cases with no transition metal, which passed, and by 20 (24%) in 14 with one, which missed. Its 16 rates of abstraction are off threefold on average, which passed. Its 12 other rates are off twentyfold, and their changes between like cases by 106%, which missed. The worst are its only two of transition metals: Ti(NMe2)4 with NH3 is ten million times too slow, for no known reason, and Fe(CO)4 with H2, which changes spin, 20,000 times too fast. Its 20 activation energies are off by 7 kJ/mol (42%), which missed. In that order CCSD(T), which lacks that Ti case, is off by 6%, 16%, elevenfold, eightfold and 21%. Four more cases have no calculated rate. Nearly all the rates are of silanes and germanes, and none is of Mo, W, Ru, Rh or Ir, nor of an exchange between centres, a silylation, an addition to an oxo or a transfer of O."], "members": [{"member": "Rh(EtCp)(CO) + CH3CH2I → Rh(C2H5)(EtCp)I(CO) (EtCp is ethylcyclopentadienyl, C7H9)", "note": "Its own record has doubts.", "ωB97M-V": -196.2, "PW6B95-D3(BJ)": -194.1, "PBE0-D3(BJ)": -201.5, "r²SCAN-D4": -214.5}, {"member": "Rh(EtCp)(CO) + CH3OH → RhH(CH3O)(EtCp)(CO) (EtCp is ethylcyclopentadienyl, C7H9)", "note": "Its own record has doubts.", "ωB97M-V": -56.9, "PW6B95-D3(BJ)": -51.1, "PBE0-D3(BJ)": -58.3, "r²SCAN-D4": -91.2}, {"member": "Rh(EtCp)(CO) + CH4 → RhH(EtCp)(CH3)(CO) (EtCp is ethylcyclopentadienyl, C7H9)", "note": "Its own record has doubts.", "ωB97M-V": -68.3, "PW6B95-D3(BJ)": -58.4, "PBE0-D3(BJ)": -72.5, "r²SCAN-D4": -88.0}, {"member": "Rh(EtCp)(CO) + Cl2 → Rh(EtCp)Cl2(CO) (EtCp is ethylcyclopentadienyl, C7H9)", "note": "Its own record has doubts.", "ωB97M-V": -344.9, "PW6B95-D3(BJ)": -339.4, "PBE0-D3(BJ)": -343.4, "r²SCAN-D4": -364.7}, {"member": "Rh(EtCp)(CO) + GeH4 → RhH(EtCp)(GeH3)(CO) (EtCp is ethylcyclopentadienyl, C7H9)", "note": "Its own record has doubts.", "ωB97M-V": -202.8, "PW6B95-D3(BJ)": -196.6, "PBE0-D3(BJ)": -210.7, "r²SCAN-D4": -219.1}, {"member": "Rh(EtCp)(CO) + H2 → RhH2(EtCp)(CO) (EtCp is ethylcyclopentadienyl, C7H9)", "note": "Its own record has doubts.", "ωB97M-V": -151.4, "PW6B95-D3(BJ)": -138.3, "PBE0-D3(BJ)": -155.8, "r²SCAN-D4": -166.3}, {"member": "Rh(EtCp)(CO) + H2O → RhH(EtCp)(OH)(CO) (EtCp is ethylcyclopentadienyl, C7H9)", "note": "Its own record has doubts.", "ωB97M-V": -49.0, "PW6B95-D3(BJ)": -41.9, "PBE0-D3(BJ)": -47.5, "r²SCAN-D4": -76.5}, {"member": "Rh(EtCp)(CO) + H2S → RhH(EtCp)(SH)(CO) (EtCp is ethylcyclopentadienyl, C7H9)", "note": "Its own record has doubts.", "ωB97M-V": -151.1, "PW6B95-D3(BJ)": -146.6, "PBE0-D3(BJ)": -158.8, "r²SCAN-D4": -172.1}, {"member": "Rh(EtCp)(CO) + HBr → RhH(EtCp)Br(CO) (EtCp is ethylcyclopentadienyl, C7H9)", "note": "Its own record has doubts.", "ωB97M-V": -192.2, "PW6B95-D3(BJ)": -186.7, "PBE0-D3(BJ)": -195.5, "r²SCAN-D4": -208.1}, {"member": "Rh(EtCp)(CO) + HCl → RhH(EtCp)Cl(CO) (EtCp is ethylcyclopentadienyl, C7H9)", "note": "Its own record has doubts.", "ωB97M-V": -165.0, "PW6B95-D3(BJ)": -158.6, "PBE0-D3(BJ)": -166.4, "r²SCAN-D4": -183.0}, {"member": "Rh(EtCp)(CO) + HF → RhH(EtCp)F(CO) (EtCp is ethylcyclopentadienyl, C7H9)", "note": "Its own record has doubts.", "ωB97M-V": -76.4, "PW6B95-D3(BJ)": -69.2, "PBE0-D3(BJ)": -71.3, "r²SCAN-D4": -103.3}, {"member": "Rh(EtCp)(CO) + HI → RhH(EtCp)I(CO) (EtCp is ethylcyclopentadienyl, C7H9)", "note": "Its own record has doubts.", "ωB97M-V": -214.8, "PW6B95-D3(BJ)": -211.5, "PBE0-D3(BJ)": -221.6, "r²SCAN-D4": -230.0}, {"member": "Rh(EtCp)(CO) + N2H4 → Rh(EtCp)(NH2)2(CO) (EtCp is ethylcyclopentadienyl, C7H9)", "note": "Its own record has doubts.", "ωB97M-V": -127.8, "PW6B95-D3(BJ)": -127.0, "PBE0-D3(BJ)": -132.5, "r²SCAN-D4": -174.3}, {"member": "Rh(EtCp)(CO) + NH3 → RhH(EtCp)(NH2)(CO) (EtCp is ethylcyclopentadienyl, C7H9)", "note": "Its own record has doubts.", "ωB97M-V": -48.5, "PW6B95-D3(BJ)": -42.1, "PBE0-D3(BJ)": -53.8, "r²SCAN-D4": -78.2}, {"member": "Rh(EtCp)(CO) + PH3 → RhH(EtCp)(PH2)(CO) (EtCp is ethylcyclopentadienyl, C7H9)", "note": "Its own record has doubts.", "ωB97M-V": -168.7, "PW6B95-D3(BJ)": -164.9, "PBE0-D3(BJ)": -181.0, "r²SCAN-D4": -193.2}, {"member": "Rh(EtCp)(CO) + Si2H6 → Rh(EtCp)(SiH3)2(CO) (EtCp is ethylcyclopentadienyl, C7H9)", "ωB97M-V": -262.3, "PW6B95-D3(BJ)": -252.7, "PBE0-D3(BJ)": -263.1, "r²SCAN-D4": -271.2}, {"member": "Rh(EtCp)(CO) + SiH2Cl2 → Rh(SiH2Cl)(EtCp)Cl(CO) (EtCp is ethylcyclopentadienyl, C7H9)", "note": "Its own record has doubts.", "ωB97M-V": -151.6, "PW6B95-D3(BJ)": -149.8, "PBE0-D3(BJ)": -157.4, "r²SCAN-D4": -163.1}, {"member": "Rh(EtCp)(CO) + SiH2Cl2 → RhH(SiHCl2)(EtCp)(CO) (EtCp is ethylcyclopentadienyl, C7H9)", "note": "Its own record has doubts.", "ωB97M-V": -229.3, "PW6B95-D3(BJ)": -220.8, "PBE0-D3(BJ)": -237.6, "r²SCAN-D4": -245.6}, {"member": "Rh(EtCp)(CO) + SiH4 → RhH(EtCp)(SiH3)(CO) (EtCp is ethylcyclopentadienyl, C7H9)", "note": "Its own record has doubts.", "ωB97M-V": -202.1, "PW6B95-D3(BJ)": -194.5, "PBE0-D3(BJ)": -210.7, "r²SCAN-D4": -219.3}], "agreement": {"margin": 4.0, "all methods": {"on_each_member's_sign": {"agree": 19, "disagree": 0}, "on_each_pair's_order": {"agree": 157, "disagree": 2, "too_close_to_tell": 12}}, "PW6B95-D3(BJ) against ωB97M-V": {"on_each_member's_sign": {"agree": 19, "disagree": 0}, "on_each_pair's_order": {"agree": 162, "disagree": 0, "too_close_to_tell": 9}, "mean_difference": 6.06, "mean_absolute_difference_as_percent_of_the_mean_size": 3.8, "mean_absolute_difference_in_changes_between_members_as_percent_of_their_mean_size": 3.9}, "PBE0-D3(BJ) against ωB97M-V": {"on_each_member's_sign": {"agree": 19, "disagree": 0}, "on_each_pair's_order": {"agree": 163, "disagree": 0, "too_close_to_tell": 8}, "mean_difference": -4.22, "mean_absolute_difference_as_percent_of_the_mean_size": 3.1, "mean_absolute_difference_in_changes_between_members_as_percent_of_their_mean_size": 5.4}, "r²SCAN-D4 against ωB97M-V": {"on_each_member's_sign": {"agree": 19, "disagree": 0}, "on_each_pair's_order": {"agree": 160, "disagree": 2, "too_close_to_tell": 9}, "mean_difference": -21.2, "mean_absolute_difference_as_percent_of_the_mean_size": 13.2, "mean_absolute_difference_in_changes_between_members_as_percent_of_their_mean_size": 10.6}}}, {"quantity": "the enthalpy of the fastest path's highest saddle over the free reactants at 298 K, in kJ/mol", "methods_and_checks": ["Single points in def2-TZVPD in PySCF, on ωB97X-D3(BJ) structures (or in a few cases ωB97X-V's) that the learned potential OrbMol-v2 proposed, with harmonic thermal terms. Each is one reaction of free molecules in the gas, which was listed by rule, and the pair may react faster in another way. Against measurements on small molecules, ωB97M-V missed three of our five marks. Its reaction enthalpies are off by 7 kJ/mol on average (8%) in 27 cases with no transition metal, which passed, and by 20 (24%) in 14 with one, which missed. Its 16 rates of abstraction are off threefold on average, which passed. Its 12 other rates are off twentyfold, and their changes between like cases by 106%, which missed. The worst are its only two of transition metals: Ti(NMe2)4 with NH3 is ten million times too slow, for no known reason, and Fe(CO)4 with H2, which changes spin, 20,000 times too fast. Its 20 activation energies are off by 7 kJ/mol (42%), which missed. In that order CCSD(T), which lacks that Ti case, is off by 6%, 16%, elevenfold, eightfold and 21%. Four more cases have no calculated rate. Nearly all the rates are of silanes and germanes, and none is of Mo, W, Ru, Rh or Ir, nor of an exchange between centres, a silylation, an addition to an oxo or a transfer of O."], "members": [{"member": "Rh(EtCp)(CO) + CH3CH2I → Rh(C2H5)(EtCp)I(CO) (EtCp is ethylcyclopentadienyl, C7H9)", "note": "Its own record has doubts.", "ωB97M-V": -11.5, "PW6B95-D3(BJ)": -23.7, "PBE0-D3(BJ)": -28.4, "r²SCAN-D4": -42.3}, {"member": "Rh(EtCp)(CO) + CH3OH → RhH(CH3O)(EtCp)(CO) (EtCp is ethylcyclopentadienyl, C7H9)", "note": "Its own record has doubts.", "ωB97M-V": 8.5, "PW6B95-D3(BJ)": 10.5, "PBE0-D3(BJ)": 1.8, "r²SCAN-D4": -28.1}, {"member": "Rh(EtCp)(CO) + CH4 → RhH(EtCp)(CH3)(CO) (EtCp is ethylcyclopentadienyl, C7H9)", "note": "Its own record has doubts.", "ωB97M-V": -22.1, "PW6B95-D3(BJ)": -14.0, "PBE0-D3(BJ)": -30.2, "r²SCAN-D4": -39.1}, {"member": "Rh(EtCp)(CO) + H2O → RhH(EtCp)(OH)(CO) (EtCp is ethylcyclopentadienyl, C7H9)", "note": "Its own record has doubts.", "ωB97M-V": 17.8, "PW6B95-D3(BJ)": 19.5, "PBE0-D3(BJ)": 11.3, "r²SCAN-D4": -16.2}, {"member": "Rh(EtCp)(CO) + HF → RhH(EtCp)F(CO) (EtCp is ethylcyclopentadienyl, C7H9)", "note": "Its own record has doubts.", "ωB97M-V": 10.0, "PW6B95-D3(BJ)": 13.2, "PBE0-D3(BJ)": 7.2, "r²SCAN-D4": -21.6}, {"member": "Rh(EtCp)(CO) + NH3 → RhH(EtCp)(NH2)(CO) (EtCp is ethylcyclopentadienyl, C7H9)", "note": "Its own record has doubts.", "ωB97M-V": 4.9, "PW6B95-D3(BJ)": 8.8, "PBE0-D3(BJ)": -3.6, "r²SCAN-D4": -23.0}], "agreement": {"margin": 4.0, "all methods": {"on_each_member's_sign": {"agree": 2, "disagree": 4}, "on_each_pair's_order": {"agree": 11, "disagree": 2, "too_close_to_tell": 2}}, "PW6B95-D3(BJ) against ωB97M-V": {"on_each_member's_sign": {"agree": 6, "disagree": 0}, "on_each_pair's_order": {"agree": 12, "disagree": 1, "too_close_to_tell": 2}, "mean_difference": 1.12, "mean_absolute_difference_as_percent_of_the_mean_size": 41.6, "mean_absolute_difference_in_changes_between_members_as_percent_of_their_mean_size": 40.8}, "PBE0-D3(BJ) against ωB97M-V": {"on_each_member's_sign": {"agree": 4, "disagree": 0, "too_close_to_tell": 2}, "on_each_pair's_order": {"agree": 12, "disagree": 0, "too_close_to_tell": 3}, "mean_difference": -8.25, "mean_absolute_difference_as_percent_of_the_mean_size": 66.2, "mean_absolute_difference_in_changes_between_members_as_percent_of_their_mean_size": 29.1}, "r²SCAN-D4 against ωB97M-V": {"on_each_member's_sign": {"agree": 2, "disagree": 4}, "on_each_pair's_order": {"agree": 11, "disagree": 0, "too_close_to_tell": 4}, "mean_difference": -29.7, "mean_absolute_difference_as_percent_of_the_mean_size": 237.8, "mean_absolute_difference_in_changes_between_members_as_percent_of_their_mean_size": 43.8}}}]}